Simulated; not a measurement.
{"title": "Electromigration barriers: the Cu vacancy in CuAl2", "crystal": {"formula": "CuAl2", "structure": "θ phase", "space group": "I4/mcm (140)", "r²SCAN conventional cell's edges in Å, and its angles": [6.002, 6.002, 4.799, 90.0, 90.0, 90.0]}, "method": "Plane-wave PAW DFT in our DFT code, in a periodic cell of 96 sites, at the perfect crystal's lattice at 0 K, with no spin–orbit coupling or zero-point energy. The learned potential PET-MAD proposed the starting structures, and gives none of the values. Structures and vibrations are r²SCAN's, without spin, with 0.25 eV of Gaussian smearing and k-points about 0.26 Å⁻¹ apart. Energies are single points on an interpolated mesh that is three times as fine, extrapolated from 0.15 eV of smearing to none, each with a search for lower electronic and magnetic states at 0.37 Å⁻¹. PBEsol and RPBE take those structures, scaled to their own volumes of the crystal. The smooth cutoff's middle is 450 eV in r²SCAN and 360 eV in the others. Each energy is corrected to zero pressure, by r²SCAN's stress and bulk modulus. The vibrations of the saddle of hop 3 were run separately, in 7 minutes on an H100, and aren't among its listed runs.", "lab_check": "This method missed its lab check. The main method differed from the measured values of 12 energies of vacancies' formation and migration by 12% on average; 5 elements' activation energies of self-diffusion by 3% on average; 5 elements' diffusion coefficients at high temperatures by a factor of 6.9 on average (all too low); 7 tracers' activation energies in compounds by 27% on average (5 too high); and 4 tracers' diffusion coefficients in compounds by a factor of 110 on average (all too low). Those are in Al, Co, Cu, Mo, MoSi2, Ni2Si, Ni3Al, NiAl, TiAl and W, and we found no firm value for Ru, Rh or Ir. Only the compounds' tracers were outside our limits. Compounds were taken as exactly stoichiometric, though a slight excess of one element can move their energies by more than these misses.", "our_tests": "In r²SCAN, in five or six crystals of high symmetry, cells of over twice the size moved 24 single defects' formation energies by 2% on average (0.13 eV at most), and 10 vacancies' barriers by 2% (0.08 eV). One of those cells' 9 searches for an interstitial missed its lowest form, by 0.2 eV. Denser k-points moved such energies by under 1% on average, and prefactors by up to threefold. A second search, on another potential, repeated 20 of 20 defects' barriers, and VASP's single points differed on 13 by under 1% on average (0.04 eV at most). A search can still miss a lower form or route. ", "about": "As this defect travels it carries 1 Cu atom the other way. A migration barrier is the highest saddle of the lowest route found on which the defect advances without end, over the lowest form that has the same atoms, which needn't lie on that route. How much it carries depends on its number too, so the activation energy adds its formation energy, with atoms taken from or given to the bulk. That is an effective energy at 300 °C, with the chemical potentials that the bulk's single defects set at the exact composition. Rates are from classical harmonic transition-state theory, with the forms in equilibrium with each other, and are poor for barriers under about 0.15 eV. All methods use r²SCAN's vibrations of all the free atoms, in which any mode under 1.0 THz counts as that, but for a saddle's unstable one. Diffusion is that of a walk on the listed hops. A hop with no prefactor of its own takes that of r²SCAN's limiting one, and a form with no vibrations of its own takes the entropy of r²SCAN's lowest. The walk's count of parallel paths can be threefold off. The temperatures stand for a working chip, an accelerated test and the hottest step in making its wiring, at zero pressure. The current's force isn't calculated here. Lengths are in Å, volumes in Å³, charges in e and moments in μB. Bader charges are rough, and are left out where the program found their basins unstable.", "search": {"about": "The potential tried hops of near atoms of either element into an empty site, and of two in a chain where one alone fell back. The defect had to stay within about 5 Å across, with at most three further misplaced atoms or empty sites. It sought no saddle over 7 eV. r²SCAN screened the likely hops by single points, and refined the lowest routes by climbing-image elastic bands.", "on the potential": {"forms": 23, "elastic bands": 60}, "in r²SCAN": {"single points": 7, "relaxations": 4, "elastic bands": 5}}, "effective formation energy of its lowest form, eV": {"r²SCAN": 0.84, "PBEsol": 0.84, "RPBE": 0.77, "spread": "0.07 eV, or 8% of their mean size"}, "supercell": [[0.0, 12.0034, 0.0], [-12.0034, 0.0, 0.0], [-6.0017, 6.0017, 9.5986]], "perfect crystal, in r²SCAN": {"Al": {"mean Bader charge": 1.05, "mean Bader volume": 11.2}, "Cu": {"mean Bader charge": -2.1, "mean Bader volume": 20.8}}, "forms, with energies over each method's lowest": [{"form": 1, "energy, eV": {"r²SCAN": 0.0, "PBEsol": 0.0, "RPBE": 0.0}, "in r²SCAN": {"parts": [{"part": "Cu vacancy", "neighbours": {"Cu": "2 at 2.34", "Al": "8 at 2.51"}, "neighbours in the perfect cell": {"Cu": "2 at 2.40", "Al": "8 at 2.56"}, "neighbours' mean Bader charges": {"Cu": -2.57, "Al": 0.83}}], "structure": {"elements, in order": "Al64Cu31", "positions": [[-5.0502, 3.949, -0.0057], [-4.0064, 11.0607, 2.3851], [-4.007, 0.9423, 0.0142], [-5.0595, 1.9945, 2.3861], [-11.0484, 3.9519, -0.0003], [-9.9491, 11.0532, 2.4051], [-9.951, 0.9518, -0.006], [-11.0409, 2.0409, 2.3978], [-8.0424, 6.9642, 2.3977], [-6.9565, 14.0323, 4.7859], [-6.9523, 3.9477, 2.4053], [-8.0533, 5.0492, 4.8028], [-5.0598, 10.0068, 0.0135], [-3.9613, 5.039, 2.3979], [-3.9612, 6.9642, 0.0021], [-5.0506, 8.0549, 2.4053], [-2.0496, 6.9565, 2.4002], [-12.9556, 14.0555, 4.8031], [-12.9585, 3.9521, 2.4004], [-14.0455, 5.0431, 4.8008], [-11.0407, 9.9635, 0.0023], [-9.9537, 5.0464, 2.4], [-9.9536, 6.9565, -0.0003], [-11.048, 8.0511, 2.4001], [-11.0511, 9.9517, 4.8026], [-9.974, 5.0472, 7.213], [-9.9611, 6.96, 4.8007], [-11.0491, 8.0309, 7.213], [-7.9957, 12.9459, 2.3854], [-6.9475, 8.0608, 4.7986], [-6.9442, 10.0084, 2.3851], [-8.0307, 11.0487, 4.7857], [-5.0468, 9.974, 4.7855], [-15.9464, 5.0559, 7.1994], [-3.9498, 6.9541, 4.8028], [-5.0493, 8.0536, 7.1947], [-2.0535, 12.9542, 2.4059], [-12.962, 8.0436, 4.8004], [-12.966, 9.9631, 2.3974], [-14.0622, 11.0576, 4.7985], [-14.055, 12.9559, 7.1949], [-6.9431, 1.9972, 0.0133], [-12.9491, 9.9445, 7.1991], [-8.0418, 5.0388, 0.002], [-11.0447, 3.9595, 4.8005], [-9.9518, 11.0509, 7.1952], [-9.944, 12.9492, 4.7987], [-11.0574, 14.0622, 7.1994], [-8.0441, 12.9614, 7.198], [-0.9626, 2.0407, 0.0023], [-6.9601, 9.961, 7.1981], [-2.0498, 5.0465, -0.0001], [-5.0562, 3.9424, 4.799], [-15.9626, 11.0451, 7.1978], [-3.9726, 12.958, 4.7858], [-5.0435, 14.0458, 7.1982], [-14.0328, 6.9564, 7.2128], [-6.9534, 8.0545, -0.0057], [-12.9578, 15.9753, 7.2131], [-7.9987, 11.0617, 0.0133], [-8.0606, 6.9476, 7.1993], [-0.9549, 8.0514, -0.0002], [-6.9542, 15.9537, 7.1954], [-2.0539, 11.0528, -0.0057], [-6.0012, 12.0021, 3.5424], [-12.0039, 12.0036, 1.1999], [-12.0031, 12.0035, 3.6022], [-9.0033, 2.9971, 3.6001], [-9.0015, 15.0054, 5.9993], [-6.0017, 6.0017, 1.1998], [-6.0017, 6.0015, 3.6022], [-3.0049, 3.0018, 3.6005], [-15.0031, 15.0035, 5.9994], [-12.0033, 6.0018, 1.1999], [-12.0033, 6.0016, 3.5996], [-12.0034, 6.0017, 6.0056], [-12.0042, 6.0012, 8.4571], [-8.9991, 9.0014, 3.6001], [-9.0037, 9.0037, 5.9992], [-6.0015, 6.0019, 5.999], [-6.0021, 6.0019, 8.3959], [-2.9995, 9.0058, 3.6], [-15.0053, 9.0018, 5.9988], [-15.0008, 9.0036, 8.3976], [-8.9899, 2.9879, 1.1995], [-12.0033, 12.0035, 5.9991], [-12.0034, 12.0035, 8.3959], [-9.0016, 8.9988, 8.3982], [-3.0134, 2.9883, 1.2002], [-6.0015, 12.0035, 5.9937], [-6.0017, 12.0032, 8.3991], [-15.0057, 15.0072, 8.3981], [-8.9897, 9.0154, 1.1998], [-9.0059, 15.0031, 8.3982], [-3.0133, 9.0152, 1.1999]]}}}, {"form": 2, "energy, eV": {"r²SCAN": 0.76, "PBEsol": 0.9, "RPBE": 0.71}, "in r²SCAN": {"parts": ["Al vacancy", "Al on Cu's site"], "the parts' distances from each other, from an antisite's lattice site": [2.56]}}, {"form": 3, "energy, eV": {"r²SCAN": 1.05, "PBEsol": 1.12, "RPBE": 0.94}, "in r²SCAN": {"parts": ["Al vacancy", "Al on Cu's site", "Al on Cu's site", "Cu on Al's site"], "the parts' distances from each other, from an antisite's lattice site": [2.56, 2.56, 2.85, 4.24, 2.56, 2.56], "other atoms far off any site, with that distance": [["Al", 0.65], ["Al", 0.65], ["Cu", 0.61]]}}, {"form": 4, "energy, eV": {"r²SCAN": 1.12, "PBEsol": 1.13, "RPBE": 0.94}, "in r²SCAN": {"parts": ["Cu vacancy", "Al on Cu's site", "Cu on Al's site"], "the parts' distances from each other, from an antisite's lattice site": [4.24, 2.56, 2.56]}}], "hops, with energies likewise": [{"hop": 1, "from form": 1, "to form": 2, "moves": ["Al goes 2.29 Å, from Al's site to Cu's site"], "saddle, eV": {"r²SCAN": 0.93, "PBEsol": 0.95, "RPBE": 0.8}}, {"hop": 2, "from form": 1, "to form": 1, "moves": ["Cu goes 2.29 Å along about ⟨001⟩, from Cu's site to Cu's site"], "saddle, eV": {"r²SCAN": 0.87, "PBEsol": 0.82, "RPBE": 0.69}, "r²SCAN Vineyard prefactor from form 1, THz": 24.0}, {"hop": 3, "from form": 4, "to form": 3, "moves": ["Al goes 1.84 Å, from Al's site to Cu's site"], "saddle, eV": {"r²SCAN": 1.23, "PBEsol": 1.21, "RPBE": 1.03}, "r²SCAN Vineyard prefactor from form 1, THz": 8.1}, {"hop": 4, "from form": 4, "to form": 2, "moves": ["Cu goes 2.35 Å, from Al's site to Cu's site"], "saddle, eV": {"r²SCAN": 1.39, "PBEsol": 1.42, "RPBE": 1.17}, "r²SCAN Vineyard prefactor from form 1, THz": 3.7}], "directions": {"in the basal plane": {"the hops in one period of r²SCAN's route, each in some orientation and sense": [4, 1, 2, 1, 4, 3, 3], "limiting hop": {"r²SCAN": 4, "PBEsol": 4, "RPBE": 4}, "migration barrier, eV": {"r²SCAN": 1.39, "PBEsol": 1.42, "RPBE": 1.17, "spread": "0.24 eV, or 18% of their mean size"}, "activation energy, with its formation, eV": {"r²SCAN": 2.23, "PBEsol": 2.25, "RPBE": 1.95, "spread": "0.31 eV, or 14% of their mean size"}, "r²SCAN migration volume": 5.7, "rates": {"r²SCAN unstable mode, i THz": 2.1, "r²SCAN Vineyard prefactor from form 1, in the fixed cell, THz": 3.7, "prefactor with thermal expansion, as used, THz": 36.0, "log10 of the passages over one such saddle each way, per second, over the number of defects in the lowest form": {"100 °C": {"r²SCAN": -5.3, "PBEsol": -5.6, "RPBE": -2.3, "spread": 3.3}, "300 °C": {"r²SCAN": 1.3, "PBEsol": 1.1, "RPBE": 3.2, "spread": 2.1}, "400 °C": {"r²SCAN": 3.1, "PBEsol": 3.0, "RPBE": 4.8, "spread": 1.8}}}, "log10 of the defect's own diffusion coefficient at 300 °C, in cm²/s": {"r²SCAN": -13.5, "PBEsol": -13.6, "RPBE": -11.5}, "limiting saddle, in r²SCAN": {"moving atoms": [{"element": "Cu", "off the straight line": 0.27, "neighbours": {"Cu": "1 at 2.41, 1 at 2.90", "Al": "2 at 2.45, 1 at 2.61, 1 at 2.65, 1 at 2.72"}}], "structure": {"elements, in order": "Al64Cu31", "positions": [[-5.0334, 3.9575, 0.0048], [-5.629, 11.7768, 1.3142], [-3.8383, 1.0335, -0.1086], [-5.0499, 2.1239, 2.4345], [-11.0356, 3.9675, 0.0118], [-9.9712, 11.0438, 2.415], [-9.9168, 0.9507, -0.0002], [-11.0329, 2.0495, 2.3974], [-8.0577, 6.9483, 2.4403], [-6.973, 14.0719, 4.8148], [-6.9725, 3.986, 2.4114], [-8.0407, 5.0446, 4.8143], [-5.1636, 9.7238, -0.2413], [-3.9554, 5.0417, 2.4101], [-3.9404, 6.9833, -0.0079], [-4.9955, 8.0809, 2.387], [-2.0447, 6.9662, 2.4124], [-12.9367, 14.0605, 4.7958], [-12.9526, 3.9644, 2.4059], [-14.0524, 5.0404, 4.8111], [-11.0669, 9.9633, 0.0032], [-9.9597, 5.0506, 2.4188], [-9.9728, 6.9533, 0.0137], [-11.0961, 8.0565, 2.423], [-11.0773, 9.9615, 4.8114], [-9.9452, 5.0489, 7.1938], [-9.969, 6.9454, 4.8313], [-11.0685, 8.0607, 7.2007], [-8.076, 12.9732, 2.4078], [-6.9224, 8.0888, 4.8143], [-7.0391, 9.8899, 2.507], [-8.0905, 11.0756, 4.8289], [-4.9849, 10.0247, 4.6704], [-15.9331, 5.0499, 7.188], [-3.9422, 6.9523, 4.7957], [-5.0392, 8.0587, 7.197], [-2.1347, 12.8325, 2.3682], [-12.9664, 8.0335, 4.8148], [-13.0314, 9.9665, 2.3629], [-14.0754, 11.031, 4.7907], [-14.0692, 12.9396, 7.1743], [-6.9506, 2.0377, 0.0129], [-12.9695, 9.9571, 7.196], [-8.0452, 5.0497, 0.0065], [-11.0329, 3.9714, 4.8128], [-9.9509, 11.0839, 7.196], [-9.9811, 12.9751, 4.7973], [-11.0295, 14.028, 7.17], [-8.0487, 12.9861, 7.2263], [-0.9344, 2.0549, -0.0022], [-6.9387, 9.9603, 7.1832], [-2.0353, 5.0637, 0.0012], [-5.0369, 3.9591, 4.8053], [-15.9759, 11.0381, 7.2031], [-3.9773, 12.9388, 4.8021], [-5.056, 14.0466, 7.2004], [-14.0259, 6.957, 7.2307], [-7.0727, 7.9518, 0.0168], [-12.9598, 15.9516, 7.1892], [-8.0201, 11.0141, 0.0333], [-8.0291, 6.9696, 7.196], [-0.9905, 8.0423, 0.0101], [-6.9412, 15.9447, 7.1897], [-1.9536, 11.0743, -0.0939], [-6.0808, 12.0563, 3.6093], [-11.9778, 12.0256, 1.1963], [-12.0353, 12.0042, 3.5896], [-9.0109, 3.0156, 3.6058], [-8.996, 15.0087, 6.0148], [-5.9772, 6.0173, 1.2085], [-5.9994, 6.0185, 3.6076], [-2.9795, 2.9578, 3.5979], [-15.0039, 14.9901, 5.9997], [-12.0096, 6.0145, 1.2123], [-12.0039, 5.9894, 3.6173], [-12.0052, 6.0031, 6.025], [-11.9747, 5.9952, 8.4714], [-9.0517, 8.9858, 3.6318], [-9.0065, 9.0088, 6.0114], [-5.9928, 6.0108, 5.9977], [-5.9542, 6.0171, 8.3848], [-2.9691, 8.9506, 3.5862], [-15.0139, 9.0006, 5.9973], [-15.0041, 9.0065, 8.3987], [-8.988, 3.0118, 1.2023], [-12.0243, 12.002, 5.994], [-12.0109, 11.9881, 8.3947], [-8.9811, 9.0525, 8.3865], [-2.9736, 3.0031, 1.2043], [-6.0135, 12.0002, 6.0002], [-5.9972, 12.0012, 8.402], [-15.0213, 14.9993, 8.4011], [-9.0462, 8.9972, 1.2216], [-8.9837, 15.0247, 8.4828], [-3.5, 10.0931, 1.527]]}}}, "along c": {"the hops in one period of r²SCAN's route, each in some orientation and sense": [2, 2], "limiting hop": {"r²SCAN": 2, "PBEsol": 2, "RPBE": 2}, "migration barrier, eV": {"r²SCAN": 0.87, "PBEsol": 0.82, "RPBE": 0.69, "spread": "0.18 eV, or 23% of their mean size"}, "activation energy, with its formation, eV": {"r²SCAN": 1.71, "PBEsol": 1.65, "RPBE": 1.46, "spread": "0.25 eV, or 15% of their mean size"}, "r²SCAN migration volume": 1.3, "rates": {"r²SCAN unstable mode, i THz": 3.3, "r²SCAN Vineyard prefactor from form 1, in the fixed cell, THz": 24.0, "prefactor with thermal expansion, as used, THz": 40.0, "log10 of the passages over one such saddle each way, per second, over the number of defects in the lowest form": {"100 °C": {"r²SCAN": 1.9, "PBEsol": 2.6, "RPBE": 4.3, "spread": 2.4}, "300 °C": {"r²SCAN": 6.0, "PBEsol": 6.4, "RPBE": 7.6, "spread": 1.6}, "400 °C": {"r²SCAN": 7.1, "PBEsol": 7.5, "RPBE": 8.5, "spread": 1.4}}}, "log10 of the defect's own diffusion coefficient at 300 °C, in cm²/s": {"r²SCAN": -9.3, "PBEsol": -8.8, "RPBE": -7.7}, "limiting saddle, in r²SCAN": {"moving atoms": [{"element": "Cu", "off the straight line": 0.0, "neighbours": {"Al": "4 at 2.42"}, "Bader charge": -1.6, "Bader volume": 21.5}], "structure": {"elements, in order": "Al64Cu31", "positions": [[-5.0673, 3.9294, -0.0077], [-3.7748, 11.0474, 2.3995], [-4.0564, 0.9452, 0.1119], [-5.0454, 2.2264, 2.3999], [-11.0471, 3.9632, -0.0131], [-10.0185, 10.9873, 2.3997], [-9.9311, 0.9344, -0.008], [-11.049, 2.0339, 2.3996], [-8.0356, 6.956, 2.3997], [-6.9469, 13.9486, 4.6872], [-7.0175, 4.0165, 2.3995], [-8.0556, 5.0557, 4.8176], [-5.0564, 10.0582, 0.112], [-3.9679, 5.0471, 2.3997], [-3.9477, 6.9476, -0.0187], [-4.9854, 7.9862, 2.3996], [-2.043, 6.9457, 2.3996], [-12.9493, 14.0573, 4.8179], [-12.9476, 3.9589, 2.3997], [-14.042, 5.0454, 4.8124], [-11.0575, 9.9495, -0.0185], [-9.9606, 5.0576, 2.3996], [-9.9649, 6.9581, -0.0129], [-11.0594, 8.0445, 2.3997], [-11.0575, 9.9494, 4.8179], [-9.9874, 5.0385, 7.2398], [-9.9649, 6.958, 4.8123], [-11.0403, 8.0178, 7.24], [-8.2285, 12.9598, 2.3994], [-6.9361, 8.0739, 4.8072], [-6.9578, 9.7759, 2.3999], [-7.9465, 11.0581, 4.687], [-5.0565, 10.0584, 4.6871], [-15.9326, 5.0604, 7.2008], [-3.9478, 6.9476, 4.8179], [-5.0605, 8.0744, 7.1971], [-1.9848, 13.0194, 2.3997], [-12.9599, 8.0403, 4.8122], [-12.9579, 9.9696, 2.3996], [-14.0756, 11.069, 4.807], [-14.0758, 12.9448, 7.1973], [-6.9471, 1.9454, 0.1116], [-12.9448, 9.931, 7.2006], [-8.0556, 5.0558, -0.0185], [-11.047, 3.9631, 4.8122], [-9.9309, 11.062, 7.1973], [-9.9311, 12.9378, 4.807], [-11.0621, 14.076, 7.2006], [-8.0179, 12.9666, 7.1579], [-0.946, 2.054, -0.0185], [-6.9651, 9.9875, 7.158], [-2.0387, 5.0453, -0.013], [-5.0673, 3.9294, 4.8072], [-15.9891, 11.0403, 7.1579], [-4.0561, 12.9488, 4.6879], [-5.0385, 14.0196, 7.1582], [-14.0195, 6.965, 7.2398], [-6.9361, 8.0739, -0.0077], [-12.9666, 15.9892, 7.2401], [-7.9464, 11.0583, 0.1128], [-8.0742, 6.943, 7.2007], [-0.9564, 8.0403, -0.013], [-6.943, 15.9327, 7.1971], [-2.0722, 11.069, -0.0078], [-6.0021, 12.0027, 2.3997], [-12.0033, 12.0034, 1.1885], [-12.0033, 12.0034, 3.6108], [-9.0133, 3.0146, 3.6085], [-8.9947, 15.0094, 6.0006], [-6.0017, 6.0016, 1.1885], [-6.0017, 6.0016, 3.6108], [-2.9871, 3.0116, 3.6089], [-14.999, 14.9966, 6.001], [-12.0035, 6.0017, 1.1962], [-12.0034, 6.0017, 3.6031], [-12.0034, 6.0017, 6.0123], [-12.0034, 6.0018, 8.4648], [-9.0164, 8.9918, 3.6088], [-9.0077, 9.0103, 6.0008], [-6.0017, 6.0018, 6.0038], [-6.0017, 6.0018, 8.3941], [-2.9902, 8.9889, 3.6086], [-15.0122, 8.9975, 6.0006], [-14.9965, 9.0078, 8.397], [-9.0133, 3.0147, 1.1905], [-12.0033, 12.0034, 6.0038], [-12.0034, 12.0035, 8.3941], [-8.9975, 8.9947, 8.3972], [-2.9872, 3.0115, 1.1907], [-6.0017, 12.0035, 5.9331], [-6.0018, 12.0035, 8.3856], [-15.0094, 15.0122, 8.3974], [-9.0163, 8.9918, 1.1907], [-9.0104, 14.9991, 8.397], [-2.9902, 8.9889, 1.1905]]}}}}, "for reference, copper's vacancy, calculated alike": {"migration barrier, eV": {"r²SCAN": 0.81, "PBEsol": 0.82, "RPBE": 0.69}, "activation energy, with its formation, eV": {"r²SCAN": 1.96, "PBEsol": 2.07, "RPBE": 1.68}}, "run_times": ["r²SCAN relaxation of the crystal, and its stresses in each functional, in our DFT code (6 atoms): 61 s on 16 vCPUs (AMD EPYC).", "r²SCAN relaxation in our DFT code (96 atoms): 8 s on 16 vCPUs (AMD EPYC).", "r²SCAN single point, with a search for lower electronic states, in our DFT code, 9 runs (95 to 96 atoms): 18 to 32 s each on one H200.", "PBEsol single point, with a search for lower electronic states, in our DFT code, 9 runs (95 to 96 atoms): 11 to 17 s each on one H200.", "RPBE single point, with a search for lower electronic states, in our DFT code, 9 runs (95 to 96 atoms): 11 to 18 s each on one H200.", "r²SCAN vibrations in our DFT code, 5 runs (95 to 96 atoms): 11 to 357 s each on one H200.", "search for forms and paths on a learned potential (95 atoms): 375 s on 16 vCPUs (AMD EPYC).", "r²SCAN single points on proposed structures in our DFT code, 2 runs (95 atoms): 16 to 83 s each on 16 vCPUs (AMD EPYC).", "r²SCAN relaxation in our DFT code, 4 runs (95 atoms): 8 to 12 s each on one H200.", "r²SCAN climbing-image elastic band in our DFT code, 5 runs (95 atoms): 17 to 20 s each on one H200."]}